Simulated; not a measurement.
{"material": "Cmcm TaB(111) on R3c BiAlO₃(11-20)", "family": "metals on semiconductors and insulators", "design": {"substrate": "BiAlO3", "film": "TaB", "fit": 1}, "method": "One abrupt interface between two stoichiometric slabs in vacuum, at 0 K, with the film strained to the substrate. Indices are on the axes of each space group's standard setting. Each crystal was relaxed beforehand in r²SCAN+rVV10 in VASP. The learned potential PET-MAD ranked its faces and endings, and with D3 chose the arrangement, and but for magnetic metals and some other magnets set the film's thinning and inner displacements and each slab's far face, which DFT holds as they are. r²SCAN+rVV10 in our DFT code (PAW, 480 eV, dipole correction) relaxed up to 6 Å on each side of the interface, and the same atoms of each slab alone, for up to three pairs of endings. The values are those of the pair with the highest work of separation less the cost of its two cuts, which is the potential's less what the bare slabs gain in DFT. Band edges are those of the unstrained bulk crystals in HSE06, plus any spin–orbit shift, lined up by the atoms' potentials in each slab's middle, and followed to the interface along any field there. The spin–orbit shifts of BiAlO₃ are HSE06's own, on that build. They're how far the whole zone's edges move, against the mean potential, when the coupling is turned on.", "check_against_measurements": {"summary": "The barriers were compared with published measurements on 249 pairs, whatever face was measured and with a pair's two barriers related by its measured gap, and were 0.45 eV off for electrons and 0.53 for holes (root mean square), with the largest misses on wide gaps. Their differences between two substrates under one metal beat predicting none, though for electrons only narrowly without the gaps of over 5 eV, but those between two metals on one substrate didn't: they were 0.44 eV off against 0.38, though 70% of those measured at 0.2 eV or more had the right sign. The works were compared with those of 62 pairs, mostly from liquid drops on ceramics or glass and then raised by 28% (the median by which the solid metals' calculated surface energies exceed their liquids' measured surface tensions), and were 0.76 J/m² too high on average, most of all on nitrides, SiC and diamond, and their differences were worse than predicting none (1.04 against 0.54 J/m²). The dipole is unchecked. Where two metals' barriers were calculated to differ by 0.65 eV or more, the measured difference was typically a third of that, so a ranking of metals is the calculation's, and may not hold in real contacts. The 25 electron barriers that were calculated at 0.6 eV or less, with 1.5 eV or more for holes, were 0.5 eV too low on average. About a fifth of the library was added after this comparison: most of its magnets, ordered alloys and semimetals, every crystal of over 24 atoms, and those with Pr, Nd or a noble gas. Eleven electron barriers with those metals, seven of them Cr's, were then 0.77 eV off, or 0.43 without Cr on BN, which was 2.2 eV too low. Three more were stopped unfinished.", "properties": {"electron barrier": {"bar": "missed, with an error in a change of substrate of 0.63 eV, against a bar of 0.40 and 1.31 for predicting no change", "least_change_taken_as_resolved": "0.65 eV"}, "hole barrier": {"bar": "missed, with an error in a change of substrate of 0.80 eV, against a bar of 0.40 and 1.71 for predicting no change", "least_change_taken_as_resolved": "0.8 eV"}}, "failed": {"a barrier's change between two metals on one substrate": "an error of 0.44 eV, against a bar of 0.40 and 0.38 for predicting no change", "work of separation": "an error in a change of 1.04 J/m², against a bar of 0.45 and 0.54 for predicting no change"}}, "known_limit": "Against measurements of liquid metals on crystals with a gap, this method's works of separation did worse than predicting no change. They are those of ideal, clean faces, and can be many times the measured ones, above all on diamond, SiC and nitrides. Our DFT code often warns that a k-mesh, which is shifted off Γ, lacks the crystal's symmetry. For 107 bulk crystals with that warning, the HSE06 gaps were within 0.1 eV of VASP's. Its effect on the slabs is untested.", "warnings": ["Nothing tests how far the two crystals would react in time, or whether this interface could be grown. Other faces, endings or oxygen contents can give very different values."], "caution": "Some of these results are doubtful; see the notes after them.", "substrate": {"formula": "BiAlO3", "space_group": "R3c", "lattice_lengths_A": [5.351, 5.351, 13.242], "face": "(11-20)", "cells_in_the_ending": 1, "outer_planes_before_relaxing": "O₂, Bi₂Al₂O at 1.4 Å, O at 1.7 Å, O₄ at 2.8 Å (the cut goes through a plane of O₄, and leaves it partly filled, with O₂)", "on_the_relaxed_bare_face": "each element's outermost atom lies at a depth of 0.0 Å for O, 0.7 Å for Bi and 1.1 Å for Al", "hse06_gap_eV": 3.56, "r2scan_rvv10_gap_without_spin_orbit_coupling_eV": 3.33, "spin_orbit_coupling_included": true, "bare_ionisation_energy_eV": 7.27, "bare_electron_affinity_eV": 3.72}, "film": {"formula": "TaB", "space_group": "Cmcm", "lattice_lengths_A": [3.273, 8.664, 3.15], "face": "(111)", "cells_in_the_ending": 1, "outer_planes_before_relaxing": "TaB, TaB at 0.7 Å, TaB at 2.3 Å, TaB at 2.9 Å", "on_the_relaxed_bare_face": "each element's outermost atom lies at a depth of 0.0 Å for B and 0.2 Å for Ta", "note": "The lattice lengths are the unstrained crystal's, and the bare levels the strained film's.", "bare_work_function_eV": 4.43}, "fit": "2 cells of TaB(111) on 1 of BiAlO₃(11-20), with [11-2] along [1-10-1], in 40.9 Å² and 118 atoms; the film is strained by +4.6% and −3.8% in the plane and +0.2% along its normal", "values": {"electron_barrier_eV": 0.83, "hole_barrier_eV": 2.72, "work_of_separation_J_per_m2": 2.5, "shortest_distance_across_A": 1.94, "interface_dipole_eV": -0.12}, "standard_errors": {"work_of_separation_J_per_m2": 0.05, "electron_barrier_eV": 0.02, "hole_barrier_eV": 0.02, "interface_dipole_eV": 0.86, "shortest_distance_across_A": 0.05}, "definitions": {"electron_barrier_eV": "The substrate's conduction edge less the Fermi level.", "hole_barrier_eV": "The Fermi level less the substrate's valence edge.", "work_of_separation_J_per_m2": "The energy to part the interface into two relaxed slabs, with the film still strained.", "shortest_distance_across_A": "The shortest distance between an atom of the substrate and one of the film.", "interface_dipole_eV": "How far joining raises the film's levels against the substrate's, from where a common vacuum level puts them.", "standard_errors": "Rough allowances for tied endings, a field in a slab, charge in r²SCAN's bands or a semimetal's gap on the k-mesh. They aren't statistical, and leave out the method's own error."}, "search": ["the learned potential PET-MAD, with D3's dispersion, relaxed 48 placings of 3 pairs of endings, and has a work of separation of 2.86 J/m² for this one", "BiAlO₃ ends, before relaxing and in one cell of its face, in O₂, Bi₂Al₂O at 1.4 Å, O at 1.7 Å, O₄ at 2.8 Å (the cut goes through a plane of O₄, and leaves it partly filled, with O₂)", "TaB ends, before relaxing and in one cell of its face, in TaB, TaB at 0.7 Å, TaB at 2.3 Å, TaB at 2.9 Å"], "other_endings": ["in the same DFT with BiAlO₃ ending in O₂, Bi₂Al₂O at 1.4 Å, O at 1.6 Å, O₄ at 2.7 Å (the cut goes through a plane of O₄, and leaves it partly filled, with O₂), which ranks 0.04 J/m² behind: electron barrier 0.87 eV, hole barrier 2.69 eV, dipole +1.61 eV and work of separation 2.41 J/m², with a bare ionisation energy of 5.51 eV for BiAlO₃ and Ta–O nearest across (its joined cell's furthest atom, of O, moved 1.45 Å; less sure, for a rearranged joined cell, a rearranged bare slab and the start of a reaction or of mixing)", "in the same DFT with BiAlO₃ ending in O₂, Bi₂Al₂O at 1.2 Å, O at 1.5 Å, O₄ at 2.6 Å (the cut goes through a plane of O₄, and leaves it partly filled, with O₂), which ranks 0.21 J/m² behind: electron barrier 1.22 eV, hole barrier 2.33 eV, dipole −0.57 eV and work of separation 2.37 J/m², with a bare ionisation energy of 7.33 eV for BiAlO₃ and Ta–O nearest across (its joined cell's furthest atom, of Bi, moved 1.00 Å; less sure, for a rearranged bare slab)", "another pair of endings ties with the first, in this ranking or in the potential's alone, so its values could have come first"], "bonding": "shortest distance across 1.94 Å (Ta–O, the film's atom first); contacts within 1.17 times their covalent radii and 0.7 Å of both atoms' shortest: Ta–O 9.8 per nm² at 1.94–2.23 Å, B–Bi 2.4 per nm² at 2.54 Å, Ta–Bi 2.4 per nm² at 2.86 Å", "structure": {"cell_A": [[5.388, 0.0, 0.0], [0.073, 7.593, 0.0], [0.0, 0.0, 46.08]], "symbols": "O O O Bi Bi Al Al O O O O O O Bi Bi Al Al O O O O O O Bi Bi Al Al O O O O O O Bi Bi Al Al O O O O O O Bi Bi Al Al O O O O O O Bi Bi Al Al O O O O O O Bi Bi Al Al O O O B Ta Ta B B Ta Ta B B Ta Ta B B Ta Ta B B Ta Ta B B Ta Ta B B Ta Ta B B Ta Ta B B Ta Ta B B Ta Ta B B Ta Ta B B Ta Ta B", "substrate_atoms": 70, "positions_from_the_learned_potential_A": [[1.52, 5.85, 7.3], [2.09, 2.39, 7.12], [3.32, 0.11, 7.97], [0.17, 0.0, 8.35], [0.89, 3.89, 7.91], [2.9, 6.04, 8.55], [3.02, 1.84, 8.5], [2.83, 4.23, 8.82], [4.53, 1.93, 9.5], [1.7, 6.45, 9.82], [4.52, 6.17, 9.62], [1.82, 1.91, 9.87], [0.56, 4.07, 10.81], [2.76, 3.93, 11.12], [2.68, 0.22, 11.25], [0.26, 2.15, 10.99], [0.34, 5.93, 11.07], [0.4, 0.29, 11.42], [1.91, 5.86, 12.31], [4.4, 2.4, 12.36], [1.73, 2.33, 12.46], [4.62, 5.86, 12.59], [3.15, 0.26, 13.56], [0.06, 0.04, 13.78], [0.1, 3.84, 13.78], [3.06, 5.91, 13.78], [3.02, 2.12, 13.78], [3.19, 4.06, 13.99], [4.58, 2.07, 14.96], [1.71, 6.17, 15.05], [4.41, 6.17, 15.18], [1.89, 2.07, 15.26], [0.5, 4.06, 16.24], [2.79, 3.84, 16.45], [2.76, 0.04, 16.45], [0.33, 2.12, 16.45], [0.37, 5.91, 16.45], [0.46, 0.26, 16.67], [1.92, 5.86, 17.64], [4.37, 2.37, 17.72], [1.68, 2.37, 17.85], [4.62, 5.86, 17.94], [3.15, 0.26, 18.91], [0.06, 0.04, 19.13], [0.1, 3.84, 19.13], [3.06, 5.91, 19.13], [3.02, 2.12, 19.13], [3.19, 4.06, 19.34], [4.56, 2.03, 20.38], [1.79, 6.12, 20.49], [4.45, 6.17, 20.5], [1.88, 2.03, 20.62], [0.49, 4.04, 21.52], [2.78, 3.99, 21.72], [2.72, 0.19, 21.65], [0.31, 2.13, 21.9], [0.31, 5.95, 21.86], [0.53, 0.26, 22.05], [1.78, 5.55, 23.12], [4.46, 2.47, 23.27], [1.74, 2.55, 23.25], [4.46, 5.65, 23.21], [2.85, 0.23, 24.11], [0.2, 0.32, 25.49], [0.33, 4.24, 24.48], [3.0, 6.1, 24.35], [3.08, 1.94, 24.24], [3.94, 5.13, 25.57], [1.58, 6.03, 25.65], [3.24, 2.4, 25.93], [0.49, 4.26, 38.96], [2.29, 2.73, 38.81], [4.98, 1.97, 38.37], [4.19, 4.3, 38.43], [1.37, 1.91, 36.82], [0.58, 4.23, 36.64], [3.24, 3.46, 36.23], [5.11, 2.0, 36.04], [5.03, 3.37, 34.64], [1.51, 1.91, 34.46], [4.17, 1.14, 34.02], [3.39, 3.47, 33.84], [0.58, 1.05, 32.45], [5.18, 3.38, 32.27], [2.46, 2.61, 31.81], [4.33, 1.15, 31.64], [4.25, 2.51, 30.22], [0.73, 1.05, 30.04], [0.7, 4.08, 29.67], [2.6, 2.6, 29.44], [5.15, 0.15, 28.03], [4.36, 2.51, 27.78], [4.34, 5.51, 27.42], [0.8, 3.97, 27.41], [3.15, 0.47, 38.96], [5.02, 6.53, 38.81], [2.32, 5.77, 38.37], [1.46, 0.51, 38.43], [4.1, 5.71, 36.82], [3.24, 0.44, 36.64], [0.58, 7.26, 36.23], [2.45, 5.79, 36.04], [2.37, 7.17, 34.64], [4.24, 5.71, 34.46], [1.51, 4.93, 34.02], [0.73, 7.27, 33.84], [3.31, 4.84, 32.45], [2.53, 7.18, 32.27], [5.19, 6.41, 31.82], [1.67, 4.95, 31.65], [1.59, 6.31, 30.24], [3.44, 4.85, 30.07], [3.38, 0.27, 29.65], [5.35, 6.39, 29.46], [2.46, 4.0, 28.08], [1.7, 6.31, 27.75], [1.73, 1.82, 27.4], [3.49, 0.14, 27.42]], "relaxed_positions_A": [[1.52, 5.85, 7.3], [2.09, 2.39, 7.12], [3.32, 0.11, 7.97], [0.17, 0.0, 8.35], [0.89, 3.89, 7.91], [2.9, 6.04, 8.55], [3.02, 1.84, 8.5], [2.83, 4.23, 8.82], [4.53, 1.93, 9.5], [1.7, 6.45, 9.82], [4.52, 6.17, 9.62], [1.82, 1.91, 9.87], [0.56, 4.07, 10.81], [2.76, 3.93, 11.12], [2.68, 0.22, 11.25], [0.26, 2.15, 10.99], [0.34, 5.93, 11.07], [0.4, 0.29, 11.42], [1.91, 5.86, 12.31], [4.4, 2.4, 12.36], [1.73, 2.33, 12.46], [4.62, 5.86, 12.59], [3.15, 0.26, 13.56], [0.06, 0.04, 13.78], [0.1, 3.84, 13.78], [3.06, 5.91, 13.78], [3.02, 2.12, 13.78], [3.19, 4.06, 13.99], [4.58, 2.07, 14.96], [1.71, 6.17, 15.05], [4.41, 6.17, 15.18], [1.89, 2.07, 15.26], [0.5, 4.06, 16.24], [2.79, 3.84, 16.45], [2.76, 0.04, 16.45], [0.33, 2.12, 16.45], [0.37, 5.91, 16.45], [0.46, 0.26, 16.67], [1.92, 5.86, 17.64], [4.37, 2.37, 17.72], [1.68, 2.37, 17.85], [4.62, 5.86, 17.94], [3.15, 0.26, 18.91], [0.06, 0.04, 19.13], [0.1, 3.84, 19.13], [3.06, 5.91, 19.13], [3.02, 2.12, 19.13], [3.19, 4.06, 19.34], [4.57, 2.04, 20.35], [1.77, 6.14, 20.46], [4.45, 6.17, 20.49], [1.89, 2.03, 20.62], [0.48, 4.04, 21.49], [2.77, 3.97, 21.75], [2.69, 0.18, 21.67], [0.28, 2.14, 21.91], [0.29, 5.95, 21.86], [0.52, 0.27, 22.04], [1.78, 5.55, 23.09], [4.4, 2.46, 23.25], [1.71, 2.56, 23.25], [4.44, 5.67, 23.21], [2.81, 0.24, 24.1], [0.16, 0.36, 25.51], [0.31, 4.29, 24.53], [2.96, 6.11, 24.35], [3.04, 1.94, 24.25], [3.87, 5.11, 25.55], [1.51, 6.03, 25.59], [3.17, 2.37, 25.95], [0.41, 4.3, 38.98], [2.21, 2.77, 38.83], [4.9, 2.01, 38.38], [4.11, 4.34, 38.44], [1.3, 1.95, 36.84], [0.5, 4.27, 36.65], [3.17, 3.5, 36.24], [5.03, 2.03, 36.05], [4.95, 3.41, 34.65], [1.44, 1.95, 34.48], [4.1, 1.18, 34.03], [3.31, 3.51, 33.85], [0.51, 1.08, 32.46], [5.11, 3.42, 32.29], [2.38, 2.64, 31.84], [4.26, 1.17, 31.66], [4.18, 2.55, 30.22], [0.66, 1.08, 30.05], [0.64, 4.11, 29.7], [2.55, 2.64, 29.46], [5.09, 0.19, 28.0], [4.33, 2.56, 27.8], [4.28, 5.54, 27.4], [0.76, 4.03, 27.44], [3.07, 0.51, 38.98], [4.94, 6.56, 38.83], [2.24, 5.81, 38.38], [1.38, 0.54, 38.44], [4.03, 5.75, 36.84], [3.16, 0.47, 36.65], [0.51, 7.3, 36.24], [2.38, 5.83, 36.05], [2.29, 7.21, 34.65], [4.17, 5.74, 34.48], [1.44, 4.97, 34.03], [0.65, 7.31, 33.85], [3.24, 4.88, 32.46], [2.45, 7.21, 32.29], [5.11, 6.44, 31.85], [1.6, 4.98, 31.67], [1.52, 6.34, 30.26], [3.38, 4.89, 30.09], [3.32, 0.29, 29.64], [5.29, 6.41, 29.49], [2.41, 4.05, 28.11], [1.65, 6.33, 27.8], [1.67, 1.85, 27.42], [3.42, 0.14, 27.41]], "largest_force_eV_per_A": 0.058}, "notes_on_the_results": {"warnings": ["BiAlO₃'s bare levels, and so the dipole, are those of its partly filled plane, and may be far from a real surface's. So may the line-up, where the crystals hardly bond.", "The joined cell has rearranged, moving an atom of O in BiAlO₃ by 1.5 Å, and another search could end elsewhere.", "The crystals have begun to react or mix, and the values include that. These atoms have lost at least half of their shortest bonds to their own crystal, and are bonded to the other: 1 Bi of BiAlO₃ (from O to B).", "Alone, the slab of BiAlO₃ has rearranged, moving an atom of O by 2.3 Å. Its bare levels are that slab's, and the work is measured against it.", "The comparison with measurements had no search of the whole zone, and took every spin–orbit shift from r²SCAN, so it doesn't test how the edges of BiAlO₃ are found here."]}, "run_times": ["structure search with the learned potential PET-MAD and D3 (118 atoms): 645 s on 16 vCPUs (AMD EPYC).", "r²SCAN+rVV10 potentials and edges of a bulk crystal in our DFT code (10 atoms): 5 s on 16 vCPUs (AMD EPYC).", "HSE06 band edges of a bulk crystal in our DFT code (10 atoms): 10 s on 16 vCPUs (AMD EPYC).", "r²SCAN+rVV10 relaxation of a slab in our DFT code, 7 runs (48 to 118 atoms): 46 to 375 s each on 16 vCPUs (AMD EPYC, Intel Xeon).", "r²SCAN+rVV10 single point of a slab in our DFT code, 7 runs (48 to 118 atoms): 37 to 175 s each on 16 vCPUs (AMD EPYC, Intel Xeon).", "HSE06 band edges of BiAlO₃, at listed points and over the zone, in our DFT code (10 atoms): 27 s on 16 vCPUs (AMD EPYC).", "HSE06 band edges of BiAlO₃ over the zone, without and with spin–orbit coupling, each started from r²SCAN, in our DFT code (10 atoms): 549 s on 16 vCPUs (Intel Xeon)."]}